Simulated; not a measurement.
{"formula": "CsMoSbO6", "space_group": "Ima2", "property": "band gap", "method": {"name": "HSE06, without phonons or spin–orbit coupling, but for the values that name the coupling", "program": "dft", "known_error": "In our tests on 25 oxides of early transition metals to which it gave 2 to 4 eV, HSE06 missed the measured gap, mostly an edge of absorption, by 0.4 eV on average, and was usually too wide."}, "notes": ["HSE06's band edges were sought on its k-mesh, at points where the ground state's bands lie at or near their edges, and where its own levels pointed to a narrower gap. So a place that symmetry doesn't fix is usually taken from those bands, and is only rough.", "The change that spin–orbit coupling makes to the gap is from HSE06 made self-consistent with it.", "Coordinates of k are in the reciprocal axes of the conventional cell."], "structure": {"cell": {"a": 7.192, "b": 10.185, "c": 7.553}, "sites": [["Cs", "4b", 0.25, 0.1291, 0], ["Mo", "4b", 0.25, 0.7381, 0.2644], ["Sb", "4a", 0, 0, 0.4785], ["O", "4b", 0.25, 0.0745, 0.4772], ["O", "4b", 0.25, 0.6802, 0.481], ["O", "8c", 0.0651, 0.6279, 0.167], ["O", "8c", 0.0649, 0.6307, 0.7937]], "relaxed_in": "r²SCAN", "starting_structure": "a guess, made by putting other elements into another crystal's structure, and relaxing or resizing it with learned potentials"}, "values": {"band_gap_eV": 3.88, "gap_type": "indirect", "valence_top_at": "near k = (0.55, 0, 0)", "conduction_bottom_at": "zone-boundary point k = (0.5, 0.5, 0)", "least_direct_gap_eV": 3.94, "least_direct_gap_at": "near k = (0.55, 0, 0)", "band_gap_with_spin_orbit_eV": 3.87, "gap_type_with_spin_orbit": "indirect, but nearly direct", "least_direct_gap_with_spin_orbit_eV": 3.9}, "ground_state": {"method": "r²SCAN", "program": "dft", "energy_above_hull_meV_per_atom": 0, "band_gap_eV": 2.87, "band_gap_with_spin_orbit_eV": 2.87, "magnetic_order": "none"}, "run_times": {"this_property": ["HSE06 single point with band energies, 2 runs (18 atoms): 11 s (16 k-points, bands at 2 k-points) and 34 s (45 k-points, bands at 6 k-points) on 16 vCPUs (AMD EPYC).", "HSE06+SOC single point with band energies (18 atoms, 16 k-points, bands at 2 k-points): 97 s on 16 vCPUs (AMD EPYC).", "Together these used 38 vCPU-minutes."]}}